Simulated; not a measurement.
{"formula": "BaRhAl6", "space_group": "P4/mmm", "property": "orbital make-up of the electronic states", "method": {"name": "r²SCAN, with Löwdin's projections of the states", "program": "our DFT code", "known_error": "In our tests on 61 crystals, our DFT code and VASP agreed within 0.05 eV on a centre and 1 point on a share nine times in ten, but another choice of orbitals often changes a share by 10 to 60% of itself, and typically moves a centre by 0.1 eV, or by 0.3 for an early metal's d and 0.7 for a metal's p."}, "notes": ["Our DFT code projects the states on free atoms' orbitals, made orthogonal by Löwdin's method, and our own script averages over energy, so counts and shares are approximate.", "A shell's centre is the mean energy of the middle 80% of its filled states, over all its element's atoms, and its marks are the means around their 10% and 90% points. Its count includes its share of the bonds, so a formally empty shell has one too.", "Energies are from the Fermi level, and states are counted down to −12 eV, or −17 for Ba 5p and Al 3p. A shell may have gaps between its marks, so its centre is a mean and needn't be a level. Weight in a distant band can pull a mark far out, and the centre too.", "Densities of states are of both spins, and are converged to about 5%, except beside narrow peaks and in dips. Those at the Fermi level are averaged over about 0.1 eV, so beside a steep edge they take in its tail.", "The rest of the states lies in shells that aren't named, such as most elements' outer s, or in no orbital, as between the atoms. Most metals' empty p shells aren't projected on, so their neighbours' counts and shares take in part of that weight.", "The empty d shell of Ba is projected on for the shares, and not for the counts.", "The d shell of Ba is wide enough to take in part of the neighbours' states, so its weight at the Fermi level can be too high.", "These states are calculated without spin–orbit coupling, which would split Ba 5p."], "values": {"filled_shells": {"Ba 5p": {"electrons_per_atom": 5.9, "centre_eV": -13.14, "lower_mark_eV": -13.4, "upper_mark_eV": -11.3}, "Rh 4d": {"electrons_per_atom": 8.6, "centre_eV": -2.73, "lower_mark_eV": -4.4, "upper_mark_eV": -1.1}, "Al 3p": {"electrons_per_atom": 2.2, "centre_eV": -2.86, "lower_mark_eV": -7.0, "upper_mark_eV": -0.5}}, "states_at_the_fermi_level_per_eV_per_atom": 0.36, "mean_states_per_eV_per_atom_in_ranges_from_the_fermi_level": {"−1.5 to 0 eV": 0.57, "−0.3 to 0 eV": 0.39, "0 to 0.3 eV": 0.34, "0 to 1.5 eV": 0.25}, "shares_at_the_fermi_level_percent": {"Al 3p": 64, "Ba 5d": 16, "Rh 4d": 11, "the rest": 10}, "states_at_the_fermi_level_per_eV_per_atom_of_its_element": {"Ba 5d": 0.45, "Rh 4d": 0.3, "Al 3p": 0.31}}, "structure": {"cell": {"a": 4.369, "c": 8.578}, "sites": [["Ba", "1a", 0, 0, 0], ["Rh", "1b", 0, 0, 0.5], ["Al", "2h", 0.5, 0.5, 0.1554], ["Al", "4i", 0, 0.5, 0.3431]], "relaxed_in": "r²SCAN", "starting_structure": "a guess, made by putting other elements into a known structure and scaling its cell"}, "ground_state": {"method": "r²SCAN", "program": "our DFT code", "energy_above_hull_meV_per_atom": 82, "magnetic_order": "none"}, "notes_on_the_results": {"notes": ["Within 1.5 eV of the Fermi level the density of states, per eV and atom and averaged over about 0.1 eV, is highest (0.73) at −1.15 eV. It stays above half of that from −1.93 to −0.03 eV, which reaches beyond those 1.5 eV. Within 1.5 eV of the Fermi level it is lowest (0.17) at +1.15 eV."]}, "run_times": {"this_property": ["Our DFT code, r²SCAN single point with density of states, 2 runs (8 atoms, 256 k-points, 1,800-point k-mesh for the density of states): 4 to 7 s each on 16 vCPUs.", "Of these, the runs added for the analysis of the shells (methods run: r²SCAN) used 64 vCPU-seconds.", "Of these, the runs added for the analysis of the Fermi level (methods run: r²SCAN) used 1.9 vCPU-minutes.", "A calculation may also rest on runs that weren't added for it."]}}